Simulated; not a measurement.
{"title": "Ordered monolayers of R–COOH (R = undec-10-enyl) on bare Au(111)", "method": "Plane-wave PAW DFT in VASP 6.6.1, at 0 K with no vibrations. rev-vdW-DF2 relaxed the structures, and r²SCAN+rVV10, optB88-vdW and BEEF-vdW are single points on those. The three vdW-DFs use VASP's recommended PAW datasets at 500 eV, and r²SCAN+rVV10 harder ones at 600 eV. The single points have real-space projectors, a dipole correction and on a metal a finer mesh of k-points than the relaxations. Smearing is Gaussian, of 0.15 eV on a metal and otherwise 0.03, and energies are extrapolated to none. At each density, rigid molecules with extended chains were packed from random starts, the learned potential PET-MAD-S with D3 relaxed and varied the best of those, and DFT relaxed the lowest few. The free molecule is the lowest of up to four conformers, with its chain extended.", "known_errors": "This kind of calculation missed our marks against measured monolayers, each of which was compared at its measured density, or else at the one with the lowest energy per molecule. For 33 layers the change of work function was off by 0.5 to 0.6 eV (69 to 87%, by the functional), mostly too negative, which is about as poor as guessing one value. Only 8 of those were measured from a clean face, and there rev-vdW-DF2 was off by 0.4 eV (56%). The tilts of 22 were off by 23° (109%), mostly too large. The thicknesses of 13 were off by 18%, and the densities of 18 by 19%, both mostly too small. The energies are unchecked. A second, harder search of 55 random layers found a packing over 0.1 eV lower for 3 of them, by up to 0.3 eV (16%). It moved their changes of work function, which depend strongly on the packing, by about 0.14 eV (12%) on average, and by up to 1.6 eV. Finer k-points moved 16 layers' energies by at most 0.02 eV (0.3% on average). The layer is a perfect crystal with at most three molecules in its cell, on a flat face. So small a cell can space the heads unevenly, which overstates a layer's crowding. A real layer has disordered chains, domains and pinholes, and may rebuild the face, as thiolates do on Cu, Ag and Au by binding adatoms. The search started from the stated form of the head, with acidic protons free to move, so another form may be lower. No barrier to forming the layer, or to its falling apart, was calculated. The energies leave out the entropy that a gas loses on binding, and any solvent, so they don't by themselves say which density forms. ", "face": {"name": "bare Au(111)", "made": "The slab was cut from the bulk crystal, with 4 atomic layers. The lowest 2 are held at the bulk's places. It keeps the lattice constants of r²SCAN+rVV10, and was relaxed again in each layer's own cell.", "caveat": "The slab lacks the real face's herringbone reconstruction."}, "molecule": {"formula": "C₁₂H₂₂O₂", "smiles": "OC(=O)CCCCCCCCCC=C", "R": "undec-10-enyl"}, "equation": "R–COOH → RCOO* + ½ H₂", "notation": "* marks what is on the face, and a negative energy is downhill from the clean face and the gas. A tilt is from the face's normal, and the thickness runs from the clean face's highest atom to each molecule's highest, both other than H, and is averaged over the cell's molecules. The change of work function is that of the vacuum level over the face, against that under the slab.", "layers": [{"molecules_per_nm²": 5.49, "area_per_molecule_Å²": 18.2, "molecules_in_the_cell": 2, "k_points": "6×9", "energy_of_the_equation_per_molecule_eV": {"rev-vdW-DF2": -0.62, "r²SCAN+rVV10": -0.78, "optB88-vdW": -1.08, "BEEF-vdW": 0.11}, "energy_per_area_in_rev-vdW-DF2_eV_per_nm²": -3.4, "change_of_work_function_eV": {"rev-vdW-DF2": -0.67, "r²SCAN+rVV10": -0.49, "optB88-vdW": -0.61, "BEEF-vdW": -0.39}, "work_function_of_the_clean_slab_eV": {"rev-vdW-DF2": 5.47, "r²SCAN+rVV10": 5.28, "optB88-vdW": 5.49, "BEEF-vdW": 5.37}, "tilt_of_each_tail_degrees": [30, 30], "thickness_Å": 14.9, "gauche_bonds_within_the_cell's_tails": 0, "each_molecule's_bonds_to_the_face_Å": ["O–Au 2.20, O–Au 2.22", "O–Au 2.23, O–Au 2.26"], "packings_relaxed_with_the_potential": 80, "DFT's_other_packings_above_it_eV_per_molecule": [0.03, 0.03]}, {"molecules_per_nm²": 4.58, "area_per_molecule_Å²": 21.8, "molecules_in_the_cell": 1, "k_points": "9×9", "energy_of_the_equation_per_molecule_eV": {"rev-vdW-DF2": -0.54, "r²SCAN+rVV10": -0.63, "optB88-vdW": -0.99, "BEEF-vdW": -0.14}, "energy_per_area_in_rev-vdW-DF2_eV_per_nm²": -2.5, "change_of_work_function_eV": {"rev-vdW-DF2": -0.61, "r²SCAN+rVV10": -0.46, "optB88-vdW": -0.56, "BEEF-vdW": -0.34}, "work_function_of_the_clean_slab_eV": {"rev-vdW-DF2": 5.44, "r²SCAN+rVV10": 5.25, "optB88-vdW": 5.46, "BEEF-vdW": 5.34}, "tilt_of_each_tail_degrees": [37], "thickness_Å": 14.1, "gauche_bonds_within_the_cell's_tails": 0, "each_molecule's_bonds_to_the_face_Å": ["O–Au 2.21, O–Au 2.27"], "packings_relaxed_with_the_potential": 68, "DFT's_other_packings_above_it_eV_per_molecule": [0.0, 0.0]}, {"molecules_per_nm²": 3.92, "area_per_molecule_Å²": 25.5, "molecules_in_the_cell": 2, "k_points": "4×9", "energy_of_the_equation_per_molecule_eV": {"rev-vdW-DF2": -0.55, "r²SCAN+rVV10": -0.61, "optB88-vdW": -0.97, "BEEF-vdW": -0.21}, "energy_per_area_in_rev-vdW-DF2_eV_per_nm²": -2.2, "change_of_work_function_eV": {"rev-vdW-DF2": -0.59, "r²SCAN+rVV10": -0.46, "optB88-vdW": -0.56, "BEEF-vdW": -0.35}, "work_function_of_the_clean_slab_eV": {"rev-vdW-DF2": 5.49, "r²SCAN+rVV10": 5.3, "optB88-vdW": 5.51, "BEEF-vdW": 5.39}, "tilt_of_each_tail_degrees": [46, 45], "thickness_Å": 12.7, "gauche_bonds_within_the_cell's_tails": 0, "each_molecule's_bonds_to_the_face_Å": ["O–Au 2.21, O–Au 2.26", "O–Au 2.25, O–Au 2.25"], "packings_relaxed_with_the_potential": 80, "DFT's_other_packings_above_it_eV_per_molecule": [0.02, 0.11]}], "between_the_densities": {"molecules_per_nm²_with_the_lowest_energy_per_molecule": {"rev-vdW-DF2": 5.49, "r²SCAN+rVV10": 5.49, "optB88-vdW": 5.49, "BEEF-vdW": 3.92}, "one_density_is_within_0.05_eV_of_the_lowest_in_every_method": false, "energy_of_each_added_molecule_eV": {"from 3.92 to 4.58 per nm²": {"rev-vdW-DF2": -0.5, "r²SCAN+rVV10": -0.7, "optB88-vdW": -1.1, "BEEF-vdW": 0.3}, "from 4.58 to 5.49 per nm²": {"rev-vdW-DF2": -1.0, "r²SCAN+rVV10": -1.5, "optB88-vdW": -1.6, "BEEF-vdW": 1.3}}, "note": "An added molecule's energy is a small difference between two layers, which magnifies their errors several times."}, "structure_of_one_layer": {"molecules_per_nm²": 4.58, "cell_Å": [[-0.0, 5.022, 0.0], [-4.349, -2.511, 0.0], [0.0, 0.0, 42.0]], "atoms_Å": ["Au -2.90 1.67 1.00 held", "Au -1.45 0.84 3.37 held", "Au -0.00 0.02 5.77", "Au -2.84 1.70 8.07", "Au -1.45 -0.84 1.00 held", "Au 0.00 3.35 3.37 held", "Au -2.87 -0.02 5.77", "Au -1.38 -0.81 8.18", "Au 0.00 1.67 1.00 held", "Au -2.90 -1.67 3.37 held", "Au -1.42 2.53 5.73", "Au 0.07 1.72 8.13", "O -1.37 3.81 10.41", "C -0.89 2.74 10.90", "O -0.23 1.82 10.31", "C -1.12 2.47 12.39", "C -2.47 2.94 12.93", "C -2.69 2.39 14.34", "C -4.03 2.77 14.98", "C -4.24 2.12 16.34", "C -5.57 2.48 17.00", "C -5.77 1.80 18.36", "C -7.09 2.18 19.04", "C -7.25 1.52 20.42", "C -8.53 1.91 21.10", "C -8.60 2.57 22.26", "H -0.29 2.96 12.94", "H -1.00 1.39 12.53", "H -3.28 2.61 12.26", "H -2.51 4.05 12.93", "H -2.62 1.28 14.31", "H -1.87 2.72 15.01", "H -4.10 3.87 15.08", "H -4.86 2.47 14.30", "H -3.41 2.40 17.02", "H -4.17 1.02 16.24", "H -6.40 2.20 16.32", "H -5.63 3.58 17.12", "H -4.93 2.05 19.02", "H -5.73 0.70 18.23", "H -7.94 1.90 18.39", "H -7.14 3.28 19.15", "H -6.39 1.79 21.05", "H -7.23 0.42 20.29", "H -9.46 1.64 20.58", "H -7.69 2.86 22.81", "H -9.56 2.84 22.72"]}, "run_times": ["rev-vdW-DF2 relaxation of a molecule in VASP, with the learned potential PET-MAD-S choosing the steps, 4 runs (36 atoms): 355 to 685 s each on 32 vCPUs (AMD EPYC, Intel Xeon).", "single points of a molecule in VASP, in rev-vdW-DF2, optB88-vdW, BEEF-vdW (36 atoms): 365 s on 32 vCPUs (AMD EPYC).", "single points of a molecule in VASP, in r²SCAN+rVV10 (36 atoms): 386 s on 32 vCPUs (AMD EPYC).", "rev-vdW-DF2 relaxation of a molecule in VASP, with the learned potential PET-MAD-S choosing the steps (2 atoms): 160 s on 8 vCPUs (AMD EPYC).", "single points of a molecule in VASP, in rev-vdW-DF2, optB88-vdW, BEEF-vdW (2 atoms): 206 s on 8 vCPUs (AMD EPYC).", "single points of a molecule in VASP, in r²SCAN+rVV10 (2 atoms): 183 s on 8 vCPUs (AMD EPYC).", "search over packings with the learned potential PET-MAD-S and D3, 2 runs (90 to 98 atoms): 388 to 517 s each on 32 vCPUs (Intel Xeon).", "rev-vdW-DF2 relaxation in VASP, with the learned potential PET-MAD-S choosing the steps, 6 runs (90 to 98 atoms): 1,202 to 6,328 s each on 32 vCPUs (AMD EPYC, Intel Xeon).", "rev-vdW-DF2 relaxation in VASP, with the learned potential PET-MAD-S choosing the steps, 10 runs (12 to 47 atoms): 389 to 1,769 s each on 16 vCPUs (AMD EPYC).", "single points in VASP, in rev-vdW-DF2, optB88-vdW, BEEF-vdW, 3 runs (90 to 98 atoms): 1,575 to 2,747 s each on 32 vCPUs (AMD EPYC, Intel Xeon).", "single points in VASP, in r²SCAN+rVV10, 6 runs (12 to 98 atoms): 1,456 to 5,906 s each on 32 vCPUs (AMD EPYC, Intel Xeon).", "single points in VASP, in rev-vdW-DF2, with spin, 2 runs (90 to 98 atoms): 884 to 1,178 s each on 32 vCPUs (AMD EPYC).", "single points in VASP, in rev-vdW-DF2, optB88-vdW, BEEF-vdW, 5 runs (12 to 47 atoms): 998 to 2,439 s each on 16 vCPUs (AMD EPYC, Intel Xeon).", "search over packings with the learned potential PET-MAD-S and D3 (47 atoms): 179 s on 16 vCPUs (Intel Xeon).", "single points in VASP, in rev-vdW-DF2, with spin (47 atoms): 816 s on 16 vCPUs (AMD EPYC)."]}